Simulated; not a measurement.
{"film": "amorphous In–Ga oxide (In:Ga = 1:1)", "defect": "an oxygen vacancy", "series": "Oxygen vacancies in amorphous In–Ga oxide (In:Ga = 1:1), from site to site", "method": "Plane-wave PAW DFT in our DFT code, at the one k-point (¼, ¼, ¼) and at the film's own fixed lattice. r²SCAN found the structures, with the middle of a smooth cutoff at 330 eV in the searches and then at 540 eV. HSE06, DD-PBE0 and HISS are single points at those structures, at 510 eV. DD-PBE0 has 1/ε∞ = 0.275 of exact exchange, by the film's calculated ε∞, and HISS is a double range-separated hybrid. An even number of electrons was relaxed without spin, and then tested for a lower magnetic state in r²SCAN, but in the hybrids only at saddles with a narrow gap. \"HSE06, relaxed\" is no single point, but has each structure converged again in HSE06. At each charge DFT relaxed starting structures about the site, and for a full shell that stayed there a learned potential proposed more. The lowest form at the site was taken, which needn't be the lowest in the cell. Where hops were searched, it then settled, step by step, into any lower minimum that it reaches with its electrons kept, either over less than 0.2 eV or, if that minimum is no hop away, by a way no higher than its lowest hop. Values are for the settled form unless they say otherwise. A vacancy lies at that O site of the perfect film which is left over when all O are matched to those by the least movement, so it can move while trapped electrons stay on some of the same metals. An ionised one often settles at another site, and its main level then includes that move. Annealing, which wasn't done, would let an ionised one find lower sites and the glass close up further about it, and so raise its levels. A hop moves an O or H by over 1.5 Å to another site, or changes what an H is bonded to. It keeps any trapped electrons at every minimum and saddle on its way, and in r²SCAN has a barrier back of at least 0.15 eV. Its barrier is r²SCAN's highest saddle over the start, with no zero-point energy or correction for images. Where it has several, those within 0.1 eV of that one were tested too, and some lower ones, as where its prefactor is large. Its rate adds the waiting time over any of them that lengthens the wait by a quarter or more in some method. An untested one may still be the slowest. A rate is along that one way, and counts no time in any minimum but the start. A hop's end may fall further. A single hop may be undone, so these aren't the activation energies of diffusion. Climbing-image nudged elastic bands (NEBs) ran towards the likeliest neighbouring minima. A saddle was sought at each hump, and any that converged was relaxed down both sides, until saddles, or NEBs with no hump, joined the two ends, or a few rounds had run. The lowest hops found are given, with each sort of end in turn. Rates are from harmonic transition-state theory with quantum modes and no thermal expansion, times Skodje and Truhlar's tunnelling factor for a parabolic barrier. A prefactor is one saddle's rate divided by exp(−barrier/kT), so it includes the zero-point energy, which the barrier leaves out. Every method's rate has r²SCAN's prefactor, in which any other mode within 15 cm⁻¹ of zero counts as 15. The modes are the whole cell's, at the lower cutoff. Structures and charges are r²SCAN's. In, Ga and Zn count as bonded to O within 2.65, 2.35 and 2.5 Å, and to H within 2.45, 2.2 and 2.25. A bond to O is broken or made if it passes that by 0.15 Å on both sides. Coordinates are in Å from the O, the vacant site, the H or the middle of two H.", "film's_making": "The film is modelled by 8 cubic, periodic and stoichiometric cells of 180 atoms, with no surface and no hydrogen of their own. A learned potential cooled each from a melt, at 10 K/ps from 1,900 to 700 K, at no pressure. r²SCAN relaxed the cells to zero pressure, though a cube keeps a shear stress of about 1 GPa, and aged them: it put a vacancy (neutral, and +2) or a proton at each O, or a hydride beside each metal atom, relaxed, undid that and relaxed again, and kept any form that was over 0.04 eV lower with no O–O or metal–metal bond. A wider search can still find lower ones. A sputtered or ALD film isn't made so, and its structure may differ.", "known_errors": "At 34 sites r²SCAN's search was repeated with twice the effort and another seed. Of their 50 lowest barriers, 37 stayed within 0.05 eV. The rest moved by a median of 24%, and three several-fold, mostly as the defect began in another form. At the full cutoff and with opposite finite differences, 12 hops' r²SCAN prefactors moved by 0.08 of a decade (root mean square; 20%), but the harmonic approximation itself wasn't tested. Converged again in cells eight times as large, in r²SCAN at the lower cutoff, 61 barriers moved by 0.10 eV (root mean square; 12% of their mean), and most where the defect rearranges the film widely. Nine more had saddles whose filled level lay over r²SCAN's conduction edge or within 0.3 eV of it, and at least four of those ionised. Even with their electrons kept at the defect, the nine fell by 25% on average (17% in HSE06 at those structures), and two by over 75%. At the same structures, 31 r²SCAN barriers differed in VASP by 0.05 eV (root mean square; 6%). Against the RPA at the same structures, 36 barriers of defects with H were on average 12% lower in r²SCAN, and 7 to 8% in HSE06 and DD-PBE0, while HISS's scattered by 12%. For 24 of bare vacancies, the root mean square difference was 5% in HSE06 and DD-PBE0, 10% in r²SCAN and 14% in HISS. ", "lab_check": "We found no measured barrier or rate that is known to be this defect's, so these values are unchecked. Models of films' anneals and transistors' drift that were built on like calculations have missed their tests against measurements.", "cell": {"atoms": "In36 Ga36 O108", "side_Å": 13.31, "film's_density_g/cm³": 6.02}, "site": "cell 4, site 131 (In2Ga), an O that was chosen at random, apart from its cell's others", "charges": [{"charge": "+2", "start": {"vacant_O_site_in_the_perfect_film": {"its_metals_(and_how_many_O_each_has)": "Ga at 1.83 Å (4 O), In at 2.09 Å (5 O), In at 2.10 Å (6 O)", "Bader_charge_e": -1.29, "electron's_potential_energy_over_the_mean_at_O_eV": 0.13}}, "search": "11 relaxations at neighbouring places, 39 NEBs and 34 saddles", "hops": [{"hop": "the vacancy moves", "saddles_on_the_way": 3, "at_the_highest": "a rearrangement on the way", "film's_change": {"furthest_move": "O by 2.73 Å", "move_over_0.5_Å": "4 O and 2 Ga", "bonds_broken": "2 In–O and 3 Ga–O", "bonds_made": "3 In–O and 2 Ga–O"}, "saddle": {"its_unstable_mode_moves_most": "O", "moving_O's_metals": "Ga at 1.81 Å (4 O), In at 2.05 Å (4 O)", "atoms_within_3.5_Å_of_the_moving_O_xyz": "O 0.00 0.00 0.00; Ga 0.72 0.61 1.55; In -1.64 0.63 -1.05; In 1.57 1.11 -1.85; O 2.18 -0.53 1.70; O -0.27 0.79 -2.73; Ga -0.38 -2.72 0.96; O 1.68 2.14 1.08; O 2.19 -0.88 -1.77; O -0.56 0.60 2.86; In 2.73 -1.83 0.04; O -2.25 -0.99 -2.18; O -3.17 -0.54 0.88; O -0.90 -2.11 2.54; Ga -2.16 -0.60 2.59; O 1.22 -3.23 0.39", "imaginary_wavenumber_cm⁻¹": 130}, "end": {"metals_about_the_emptied_site": "InGa2"}, "end_over_the_start_eV": {"r²SCAN": 0.12, "HSE06": 0.08, "DD-PBE0": 0.07, "HISS": 0.05, "HSE06, relaxed": 0.09}, "barrier_eV": {"r²SCAN": 0.62, "HSE06": 0.61, "DD-PBE0": 0.62, "HISS": 0.64, "HSE06, relaxed": 0.62}, "barrier's_range_across_methods": {"eV": 0.03, "percent_of_their_mean": 5}, "zero-point_change_eV": -0.01, "other_saddles_that_slow_it": [{"over_r²SCAN's_highest_eV": {"r²SCAN": 0.0, "HSE06": 0.07, "DD-PBE0": 0.08, "HISS": 0.12}, "imaginary_wavenumber_cm⁻¹": 120, "zero-point_change_eV": -0.04, "prefactor_THz": {"100 °C": 20.0, "250 °C": 18.0, "400 °C": 17.0}}, {"over_r²SCAN's_highest_eV": {"r²SCAN": -0.05, "HSE06": -0.04, "DD-PBE0": -0.04, "HISS": -0.09}, "imaginary_wavenumber_cm⁻¹": 95, "zero-point_change_eV": -0.01, "prefactor_THz": {"100 °C": 6.7, "250 °C": 7.1, "400 °C": 7.3}}], "rates": {"100 °C": {"prefactor_THz": 5.1, "log10_of_the_rate_per_second": {"r²SCAN": 4.2, "HSE06": 3.9, "DD-PBE0": 3.7, "HISS": 3.0, "HSE06, relaxed": 3.8}, "range_in_decades": 1.2}, "250 °C": {"prefactor_THz": 5.4, "log10_of_the_rate_per_second": {"r²SCAN": 6.6, "HSE06": 6.4, "DD-PBE0": 6.3, "HISS": 5.8, "HSE06, relaxed": 6.3}, "range_in_decades": 0.7}, "400 °C": {"prefactor_THz": 5.5, "log10_of_the_rate_per_second": {"r²SCAN": 7.9, "HSE06": 7.8, "DD-PBE0": 7.7, "HISS": 7.4, "HSE06, relaxed": 7.7}, "range_in_decades": 0.5}}, "notes": ["Its rates count the other saddles given too, while the barrier and the prefactor beside them are those of r²SCAN's highest alone. A height over it is from single points at both saddles, as the search left them, with spin tested only at a narrow gap. Relaxed HSE06 takes HSE06's."]}, {"hop": "the vacancy moves", "saddles_on_the_way": 2, "film's_change": {"furthest_move": "O by 1.81 Å", "move_over_0.5_Å": "5 O, 3 Ga and 1 In", "bonds_broken": "1 In–O and 3 Ga–O", "bonds_made": "4 In–O and 1 Ga–O"}, "saddle": {"its_unstable_mode_moves_most": "O", "moving_O's_metals": "Ga at 1.76 Å (4 O), In at 2.16 Å (5 O)", "atoms_within_3.5_Å_of_the_moving_O_xyz": "O 0.00 0.00 0.00; Ga 0.47 -0.61 -1.58; In 1.21 -0.26 1.77; Ga -1.36 2.19 -0.19; O 0.10 1.25 2.64; O -0.40 -1.59 2.43; O -2.55 -1.39 -0.49; O -2.44 1.32 1.02; In -1.41 -2.55 0.80; O 2.99 -0.20 0.71; O -0.51 -0.23 -3.09; O 2.13 -0.64 -2.27; O 0.28 3.19 -0.01; In -1.68 0.24 2.93", "imaginary_wavenumber_cm⁻¹": 106}, "end": {"metals_about_the_emptied_site": "Ga3"}, "end_over_the_start_eV": {"r²SCAN": 0.43, "HSE06": 0.32, "DD-PBE0": 0.3, "HISS": 0.2, "HSE06, relaxed": 0.34}, "barrier_eV": {"r²SCAN": 1.04, "HSE06": 0.97, "DD-PBE0": 0.97, "HISS": 0.95, "HSE06, relaxed": 0.99}, "barrier's_range_across_methods": {"eV": 0.09, "percent_of_their_mean": 10}, "zero-point_change_eV": 0.03, "rates": {"100 °C": {"prefactor_THz": 2.7, "log10_of_the_rate_per_second": {"r²SCAN": -1.6, "HSE06": -0.7, "DD-PBE0": -0.6, "HISS": -0.4, "HSE06, relaxed": -1.0}, "range_in_decades": 1.3}, "250 °C": {"prefactor_THz": 3.3, "log10_of_the_rate_per_second": {"r²SCAN": 2.5, "HSE06": 3.2, "DD-PBE0": 3.2, "HISS": 3.4, "HSE06, relaxed": 2.9}, "range_in_decades": 0.9}, "400 °C": {"prefactor_THz": 3.7, "log10_of_the_rate_per_second": {"r²SCAN": 4.8, "HSE06": 5.3, "DD-PBE0": 5.3, "HISS": 5.5, "HSE06, relaxed": 5.1}, "range_in_decades": 0.7}}}, {"hop": "the vacancy moves", "saddles_on_the_way": 4, "film's_change": {"furthest_move": "O by 2.10 Å", "move_over_0.5_Å": "11 O, 2 In and 3 Ga", "bonds_broken": "9 In–O and 2 Ga–O", "bonds_made": "7 In–O and 1 Ga–O"}, "saddle": {"its_unstable_mode_moves_most": "O", "moving_O's_metals": "In at 1.96 Å (4 O), In at 2.13 Å (5 O)", "atoms_within_3.5_Å_of_the_moving_O_xyz": "O 0.00 0.00 0.00; In -0.51 -0.57 1.81; In -1.59 0.52 -1.31; O -1.02 2.39 -0.74; O 1.59 -0.72 2.32; O -2.93 -0.60 -0.07; In 0.84 2.97 -0.28; O -1.52 -1.23 -2.51; Ga 2.18 1.08 2.12; O 1.59 -2.89 0.78; Ga 2.88 -1.47 1.03; O 0.02 0.85 3.39", "imaginary_wavenumber_cm⁻¹": 89}, "end": {"metals_about_the_emptied_site": "In4"}, "end_over_the_start_eV": {"r²SCAN": 1.03, "HSE06": 1.02, "DD-PBE0": 1.03, "HISS": 1.09, "HSE06, relaxed": 1.02}, "barrier_eV": {"r²SCAN": 1.48, "HSE06": 1.47, "DD-PBE0": 1.48, "HISS": 1.54, "HSE06, relaxed": 1.47}, "barrier's_range_across_methods": {"eV": 0.07, "percent_of_their_mean": 5}, "zero-point_change_eV": 0.01, "rates": {"100 °C": {"prefactor_THz": 22.0, "log10_of_the_rate_per_second": {"r²SCAN": -6.7, "HSE06": -6.6, "DD-PBE0": -6.6, "HISS": -7.4, "HSE06, relaxed": -6.4}, "range_in_decades": 1.0}, "250 °C": {"prefactor_THz": 26.0, "log10_of_the_rate_per_second": {"r²SCAN": -0.9, "HSE06": -0.8, "DD-PBE0": -0.8, "HISS": -1.4, "HSE06, relaxed": -0.7}, "range_in_decades": 0.7}, "400 °C": {"prefactor_THz": 28.0, "log10_of_the_rate_per_second": {"r²SCAN": 2.4, "HSE06": 2.4, "DD-PBE0": 2.4, "HISS": 1.9, "HSE06, relaxed": 2.5}, "range_in_decades": 0.5}}}]}, {"charge": "0", "start": {"vacant_O_site_in_the_perfect_film": {"its_metals_(and_how_many_O_each_has)": "Ga at 1.83 Å (4 O), In at 2.09 Å (5 O), In at 2.10 Å (6 O)", "Bader_charge_e": -1.29, "electron's_potential_energy_over_the_mean_at_O_eV": 0.13}, "trapped_electrons": {"of_the_highest_filled_level": "Ga with 3 O has 19% (and gains 0.61 e), In with 4 O has 14% (and gains 0.43 e), In with 5 O has 8% (and gains 0.24 e)", "closest_of_those_metals": "Ga–In at 2.97 Å, against 3.36 in the perfect film"}}, "search": "12 relaxations at neighbouring places, 15 NEBs and 16 saddles", "ionising": "It can give electrons to the conduction band. In r²SCAN the lowest such way found has its top 0.57 eV over the start. That is only an upper bound, and has no rate, since the band lies well over its true edge at this k-point. That way is lower than any hop that was found at this charge, so in r²SCAN it would probably ionise first.", "hops": [{"hop": "the vacancy moves", "saddles_on_the_way": 2, "film's_change": {"furthest_move": "O by 2.99 Å", "move_over_0.5_Å": "2 O", "bonds_broken": "2 In–O and 1 Ga–O", "bonds_made": "2 In–O and 2 Ga–O"}, "saddle": {"its_unstable_mode_moves_most": "O", "moving_O's_metals": "Ga at 1.83 Å (4 O), Ga at 1.85 Å (4 O), In at 2.13 Å (4 O)", "atoms_within_3.5_Å_of_the_moving_O_xyz": "O 0.00 0.00 0.00; Ga 1.02 -1.27 -0.84; Ga 0.74 1.68 -0.24; In -1.75 -0.43 1.14; Ga -2.24 0.12 -1.62; O 2.54 1.28 -0.42; O 1.58 -0.41 -2.36; O 0.31 2.53 1.37; O 0.03 2.32 -1.79; O 2.18 -1.92 0.39; O -0.60 -0.18 2.94; O 0.15 -2.77 -1.40; O -1.19 -0.34 -3.08; O -2.82 1.35 1.56", "imaginary_wavenumber_cm⁻¹": 96}, "end": {"trapped_electrons": {"of_the_highest_filled_level": "In with 3 O has 26% (and gains 0.63 e), In with 4 O has 18% (and gains 0.44 e)", "closest_of_those_metals": "In–In at 2.77 Å, against 3.23 in the perfect film"}, "metals_about_the_emptied_site": "In2"}, "end_over_the_start_eV": {"r²SCAN": -1.81, "HSE06": -1.88, "DD-PBE0": -1.91, "HISS": -2.06}, "barrier_eV": {"r²SCAN": 1.12, "HSE06": 1.56, "DD-PBE0": 1.69, "HISS": 2.16}, "barrier's_range_across_methods": {"eV": 1.05, "percent_of_their_mean": 64}, "zero-point_change_eV": -0.15, "other_saddles_that_slow_it": [{"over_r²SCAN's_highest_eV": {"r²SCAN": -0.03, "HSE06": -0.11, "DD-PBE0": -0.17, "HISS": -0.26}, "imaginary_wavenumber_cm⁻¹": 60, "zero-point_change_eV": -0.14, "prefactor_THz": {"100 °C": 820.0, "250 °C": 450.0, "400 °C": 340.0}}], "rates": {"100 °C": {"prefactor_THz": 2300.0, "log10_of_the_rate_per_second": {"HSE06": -5.7, "DD-PBE0": -7.5, "HISS": -13.9}, "range_in_decades": 8.1}, "250 °C": {"prefactor_THz": 1200.0, "log10_of_the_rate_per_second": {"HSE06": 0.0, "DD-PBE0": -1.3, "HISS": -5.8}, "range_in_decades": 5.7}, "400 °C": {"prefactor_THz": 870.0, "log10_of_the_rate_per_second": {"HSE06": 3.1, "DD-PBE0": 2.2, "HISS": -1.3}, "range_in_decades": 4.4}}, "notes": ["At the saddle, in r²SCAN, the highest filled level lies over the conduction edge or within 0.3 eV of it, so in a larger cell the band may take its electrons.", "Its rates count the other saddle given too, while the barrier and the prefactor beside them are those of r²SCAN's highest alone. A height over it is from single points at both saddles, as the search left them, with spin tested only at a narrow gap."]}], "notes": ["At the start, relaxing in HSE06 led to another structure, with a move of 0.6 Å, so that has no value."]}], "note_on_the_runs": "A run of rough relaxations has up to four, with the time of all and the steps of the longest.", "run_times": ["rough r²SCAN relaxations of a search, in our DFT code, 6 runs (179 atoms): 298 to 535 s each on 8 vCPUs (AMD EPYC).", "rough r²SCAN bands, with their saddles and descents, in our DFT code, 54 runs (179 atoms): 147 to 2,663 s each on 8 vCPUs (AMD EPYC).", "r²SCAN saddle search and single point, in our DFT code, 5 runs (179 atoms): 306 to 670 s each on 8 vCPUs (AMD EPYC).", "single points in HSE06, DD-PBE0, HISS, with the search for lower states, in our DFT code, 8 runs (179 atoms): 41 to 102 s each on one H200.", "HSE06 saddle search and single point, in our DFT code, 4 runs (179 atoms): 28 to 37 s each on one H200.", "r²SCAN relaxation and single point, in our DFT code, 4 runs (179 atoms): 257 to 346 s each on 8 vCPUs (AMD EPYC).", "HSE06 relaxation and single point, in our DFT code, 4 runs (179 atoms): 22 to 30 s each on one H200.", "the whole cell's rough r²SCAN force constants, by finite differences, in our DFT code, 6 runs (179 atoms): 176 to 217 s each on one H200.", "the whole cell's rough r²SCAN force constants, by finite differences, in our DFT code, 3 runs (179 atoms): 214 to 240 s each on one H100.", "single points in r²SCAN, HSE06, DD-PBE0, HISS, with the search for lower states, in our DFT code, 7 runs (179 atoms): 41 to 113 s each on one H100."]}